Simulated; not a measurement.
{"title": "Native point defects in Al6Re", "crystal": {"formula": "Al6Re", "structure": "space group Cmcm", "space group": "Cmcm (63)", "r²SCAN conventional cell's edges in Å, and its angles": [7.59, 6.573, 8.999, 90.0, 90.0, 90.0]}, "method": "Plane-wave PAW DFT in our DFT code, in a periodic cell of 112 sites, at the perfect crystal's lattice at 0 K, with no spin–orbit coupling or zero-point energy. The learned potential PET-MAD proposed the starting structures, and gives none of the values. Structures and vibrations are r²SCAN's, without spin, with 0.25 eV of Gaussian smearing and k-points about 0.24 Å⁻¹ apart. Energies are single points on an interpolated mesh that is three times as fine, extrapolated from 0.15 eV of smearing to none, each with a search for lower electronic and magnetic states at 0.35 Å⁻¹. PBEsol and RPBE take those structures, scaled to their own volumes of the crystal. The smooth cutoff's middle is 420 eV in r²SCAN and 360 eV in the others. Each energy is corrected to zero pressure, by r²SCAN's stress and bulk modulus. The vibrations of 4 higher forms were run separately, in 24 minutes on an H100, and aren't among its listed runs.", "lab_check": "This method missed its lab check. The main method differed from the measured values of 12 energies of vacancies' formation and migration by 12% on average; 5 elements' activation energies of self-diffusion by 3% on average; 5 elements' diffusion coefficients at high temperatures by a factor of 6.9 on average (all too low); 7 tracers' activation energies in compounds by 27% on average (5 too high); and 4 tracers' diffusion coefficients in compounds by a factor of 110 on average (all too low). Those are in Al, Co, Cu, Mo, MoSi2, Ni2Si, Ni3Al, NiAl, TiAl and W, and we found no firm value for Ru, Rh or Ir. Only the compounds' tracers were outside our limits. Compounds were taken as exactly stoichiometric, though a slight excess of one element can move their energies by more than these misses.", "our_tests": "In r²SCAN, in five or six crystals of high symmetry, cells of over twice the size moved 24 single defects' formation energies by 2% on average (0.13 eV at most), and 10 vacancies' barriers by 2% (0.08 eV). One of those cells' 9 searches for an interstitial missed its lowest form, by 0.2 eV. Denser k-points moved such energies by under 1% on average, and prefactors by up to threefold. A second search, on another potential, repeated 20 of 20 defects' barriers, and VASP's single points differed on 13 by under 1% on average (0.04 eV at most). A search can still miss a lower form or route. ", "about": "Defects are dilute and in equilibrium, which a real film may be far from at 400 °C or less. All methods take their entropies from r²SCAN's classical harmonic vibrations, with any under 1.0 THz raised to that, and with an even thermal expansion to first order. Electrons' and spins' entropies are left out. A compound's formation energies are effective ones: the slope of the Arrhenius plot of a defect's number at 300 °C, at a fixed composition, which is about zero for the defect that holds an excess. An excess of either element is held in solution, though a real crystal may shed it as another phase. Lengths are in Å, volumes in Å³, charges in e and moments in μB. Bader charges are rough, and are left out where the program found their basins unstable.", "search": "Each unlike site's vacancy or antisite was shaken, and an extra atom was tried in the holes and as dumbbells. DFT relaxed the lowest few of each. A compound's vacancy may fall lower by taking in an atom of the other element, which isn't sought here.", "supercell": [[0.0, 13.1459, 0.0], [-7.59, 6.573, -8.9986], [-7.59, -6.573, 8.9986]], "perfect crystal, in r²SCAN": {"Al": {}, "Re": {}}, "sets of far-apart defects that keep the composition, eV": {"the vacancies of one formula unit": {"r²SCAN": 8.64, "PBEsol": 8.67, "RPBE": 7.55}, "one antisite of each kind": {"r²SCAN": 3.19, "PBEsol": 3.07, "RPBE": 3.0}, "Al's vacancy and interstitial": {"r²SCAN": 2.53, "PBEsol": 2.6, "RPBE": 2.47}, "Re's vacancy and interstitial": {"r²SCAN": 3.96, "PBEsol": 3.93, "RPBE": 3.83}}, "defects": [{"defect": "Al vacancy", "stoichiometric": {"effective formation energy, eV": {"r²SCAN": 1.25, "PBEsol": 1.25, "RPBE": 1.09}, "log10 of its share of the sites at 400 °C": {"r²SCAN": -9.6, "PBEsol": -9.6, "RPBE": -8.4}}, "0.2 at.% more Al": {"effective formation energy, eV": {"r²SCAN": 1.42, "PBEsol": 1.43, "RPBE": 1.25}, "log10 of its share of the sites at 400 °C": {"r²SCAN": -10.7, "PBEsol": -10.7, "RPBE": -9.4}}, "0.2 at.% more Re": {"effective formation energy, eV": {"r²SCAN": 0.97, "PBEsol": 0.99, "RPBE": 0.82}, "log10 of its share of the sites at 400 °C": {"r²SCAN": -8.2, "PBEsol": -8.3, "RPBE": -7.1}}, "r²SCAN relaxation volume": -3.5, "in r²SCAN": {"parts": [{"part": "Al vacancy", "site's multiplicity and symmetry": "8, m..", "neighbours": {"Al": "1 at 2.30, 1 at 2.40, 2 at 2.74, 2 at 2.79, 2 at 2.88, 2 at 2.92", "Re": "1 at 2.55"}, "neighbours in the perfect cell": {"Al": "1 at 2.51, 1 at 2.69, 2 at 2.76, 2 at 2.90, 2 at 2.95, 2 at 2.96", "Re": "1 at 2.52"}}]}, "structure": {"elements, in order": "Al95Re16", "positions": [[-6.2737, -3.2446, 4.4922], [-6.2895, 9.9739, 0.0208], [-8.9063, -3.2447, 4.4923], [-7.59, 7.4445, 5.3967], [-8.891, 9.9725, 0.0209], [-7.5902, -5.7181, 8.08], [-7.5897, -0.752, 3.3052], [-6.2202, 7.9481, 2.2491], [-8.9643, -1.3748, 6.7615], [-8.9596, 7.948, 2.2497], [-6.216, -1.3748, 6.7615], [-8.915, 3.2823, -0.0087], [-6.2647, 3.263, 4.4903], [-6.2649, 3.2827, -0.0087], [-8.9156, 3.2631, 4.4903], [-7.5903, 0.8061, 5.3796], [-7.5899, 5.716, 0.918], [-7.5899, 0.8487, 8.0721], [-7.5901, 5.7013, 3.5956], [-6.221, 1.3653, 2.1856], [-8.9562, 5.1927, 6.7417], [-8.9587, 1.3656, 2.1856], [-6.2241, 5.1927, 6.7415], [-5.1229, 6.5496, 0.0026], [-10.0563, 13.1646, -4.491], [-2.4653, 6.5745, 0.0001], [-5.1232, 6.5676, 4.4952], [-11.3808, 10.7225, -3.5986], [-3.8121, 8.9953, 0.8993], [-11.3947, 10.7199, -0.919], [-3.8133, 9.0132, 3.5725], [-2.4206, 4.657, 2.256], [-12.756, 1.9224, -2.2682], [-5.1632, 4.6518, 2.2533], [-9.9937, 1.8958, -2.2146], [-1.3256, 9.8501, -0.0026], [-6.2667, 3.2576, -4.4949], [-13.8542, 9.85, -0.0027], [-8.9134, 3.2578, -4.4948], [-7.5903, 13.9652, -3.4731], [-7.5898, 18.8617, -8.08], [-7.59, 0.8077, -0.668], [-7.59, 5.703, -5.397], [-6.2161, 14.5212, -6.7563], [-8.9552, 5.2, -2.263], [-8.9637, 14.5214, -6.7563], [-6.225, 5.1998, -2.2634], [-5.1499, -0.0121, 0.006], [-10.0617, 6.5764, -4.4967], [-2.4758, 0.0035, -0.0037], [-5.1344, 0.0037, 4.487], [-11.3745, 4.1377, -3.5807], [-3.7842, 2.4211, 0.9071], [-11.391, 4.1452, -0.9098], [-3.8084, 2.4193, 3.583], [-2.4399, 11.2162, 2.2564], [-12.7606, 8.4805, -2.2621], [-5.2284, 11.2673, 2.1991], [-10.0088, 8.4983, -2.2059], [-1.3267, 3.2824, 0.0039], [-6.2616, 9.8531, -4.491], [-13.8536, 3.2824, 0.0039], [-8.9184, 9.8532, -4.491], [-7.59, 7.4287, -3.5618], [-7.5902, 12.283, -8.0846], [-7.5902, 7.4711, -0.8753], [-7.5898, 12.307, -5.3977], [-6.2207, 7.9444, -6.7489], [-8.9597, 11.7958, -2.2446], [-8.9591, 7.9444, -6.7488], [-6.2206, 11.7957, -2.2451], [-12.7147, 6.5749, 0.0004], [-10.0569, 6.5674, 4.4956], [-10.0571, 6.5505, 0.0028], [-5.1238, 13.1641, -4.4908], [-3.7996, 10.7226, -3.5985], [-11.3682, 8.9952, 0.8996], [-3.7854, 10.7197, -0.919], [-11.3665, 9.0131, 3.5727], [-10.0165, 4.6518, 2.2531], [-5.1866, 1.8957, -2.2143], [-12.7593, 4.6572, 2.256], [-2.4243, 1.9223, -2.2681], [-12.7043, 0.0032, -0.0039], [-10.0456, 0.004, 4.4867], [-10.0302, -0.0114, 0.0057], [-5.1183, 6.5766, -4.4971], [-3.8058, 4.1376, -3.5808], [-11.396, 2.4214, 0.9071], [-3.7889, 4.1451, -0.9099], [-11.3714, 2.4193, 3.583], [-9.9513, 11.2673, 2.1992], [-5.1715, 8.4983, -2.2055], [-12.7397, 11.2163, 2.2563], [-2.4197, 8.4804, -2.2622], [-7.59, 10.1165, 2.2648], [-7.5902, -3.5739, 6.7485], [-7.5898, 3.5809, 2.2428], [-7.5902, 2.9825, 6.7419], [-3.7937, 6.8593, 2.2492], [-11.4011, 12.8579, -2.2556], [-7.5898, 16.7185, -6.7516], [-7.5901, 2.9935, -2.24], [-3.7893, 0.2854, 2.247], [-11.3813, 6.2849, -2.2466], [-7.5899, 10.1527, -6.7384], [-7.5902, 9.5848, -2.2431], [-11.386, 6.8593, 2.2496], [-3.7793, 12.8578, -2.2552], [-11.3904, 0.2855, 2.2465], [-3.799, 6.2849, -2.247]]}}, {"defect": "Al vacancy", "stoichiometric": {"effective formation energy, eV": {"r²SCAN": 2.28, "PBEsol": 2.3, "RPBE": 2.06}, "log10 of its share of the sites at 400 °C": {"r²SCAN": -16.8, "PBEsol": -17.0, "RPBE": -15.3}}, "0.2 at.% more Al": {"effective formation energy, eV": {"r²SCAN": 2.46, "PBEsol": 2.48, "RPBE": 2.23}, "log10 of its share of the sites at 400 °C": {"r²SCAN": -18.0, "PBEsol": -18.1, "RPBE": -16.3}}, "0.2 at.% more Re": {"effective formation energy, eV": {"r²SCAN": 2.0, "PBEsol": 2.04, "RPBE": 1.8}, "log10 of its share of the sites at 400 °C": {"r²SCAN": -15.4, "PBEsol": -15.7, "RPBE": -13.9}}, "r²SCAN relaxation volume": 0.2, "in r²SCAN": {"parts": [{"part": "Al vacancy", "site's multiplicity and symmetry": "8, ..m", "neighbours": {"Al": "1 at 2.64, 2 at 2.78, 2 at 2.86, 2 at 2.89, 2 at 2.93", "Re": "1 at 2.69, 1 at 2.78"}, "neighbours in the perfect cell": {"Re": "1 at 2.59, 1 at 2.66", "Al": "1 at 2.74, 2 at 2.85, 6 at 2.96"}}]}}, {"defect": "Re vacancy", "stoichiometric": {"effective formation energy, eV": {"r²SCAN": 1.17, "PBEsol": 1.2, "RPBE": 1.04}, "log10 of its share of the sites at 400 °C": {"r²SCAN": -11.0, "PBEsol": -10.9, "RPBE": -9.5}}, "0.2 at.% more Al": {"effective formation energy, eV": {"r²SCAN": 0.1, "PBEsol": 0.11, "RPBE": 0.04}, "log10 of its share of the sites at 400 °C": {"r²SCAN": -3.9, "PBEsol": -4.0, "RPBE": -3.5}}, "0.2 at.% more Re": {"effective formation energy, eV": {"r²SCAN": 2.84, "PBEsol": 2.75, "RPBE": 2.62}, "log10 of its share of the sites at 400 °C": {"r²SCAN": -19.3, "PBEsol": -18.6, "RPBE": -17.6}}, "r²SCAN relaxation volume": -6.8, "in r²SCAN": {"parts": [{"part": "Re vacancy", "neighbours": {"Al": "1 at 2.40, 1 at 2.41, 2 at 2.48, 6 at 2.65"}, "neighbours in the perfect cell": {"Al": "2 at 2.52, 2 at 2.59, 4 at 2.63, 2 at 2.66"}}], "other atoms far off any site, with that distance": [["Al", 0.6]]}, "structure": {"elements, in order": "Al96Re15", "positions": [[-8.9556, 9.87, -0.0031], [-6.2073, -3.1356, 4.5077], [-6.2246, 9.8698, -0.0031], [-8.9727, -3.1356, 4.5077], [-7.59, 7.7191, 4.9902], [-7.59, 12.1107, 0.8834], [-7.5901, -5.7814, 7.8939], [-7.5901, -0.9591, 3.5273], [-6.1929, 8.0884, 2.3021], [-8.9618, -1.3506, 6.845], [-8.987, 8.0883, 2.3021], [-6.2183, -1.3506, 6.8451], [-8.9148, 3.3767, 0.0082], [-6.223, 3.0586, 4.4727], [-6.2654, 3.3768, 0.0081], [-8.9572, 3.0585, 4.4727], [-7.5901, 0.7838, 5.4492], [-7.5901, 5.8225, 1.1408], [-7.5901, 0.9368, 8.1533], [-7.5901, 5.3474, 4.0818], [-6.1995, 1.3381, 2.1814], [-8.9672, 5.2152, 6.7177], [-8.9807, 1.3381, 2.1812], [-6.213, 5.2152, 6.7176], [-5.1406, 6.5431, 0.0288], [-10.048, 13.1757, -4.5003], [-2.4741, 6.62, 0.009], [-5.1258, 6.5759, 4.4909], [-11.3991, 10.7397, -3.6436], [-3.8422, 9.0113, 0.9281], [-11.4295, 10.6971, -0.9732], [-3.8333, 9.03, 3.5681], [-2.4249, 4.6444, 2.2264], [-12.7618, 1.9171, -2.2803], [-5.1782, 4.6588, 2.3301], [-10.0021, 1.9187, -2.1798], [-1.3303, 9.8792, -0.0125], [-6.2657, 3.2731, -4.5082], [-13.8498, 9.879, -0.0124], [-8.9145, 3.273, -4.5081], [-7.59, 14.0026, -3.5499], [-7.5901, 18.8912, -8.1079], [-7.5901, 0.9129, -0.8024], [-7.5901, 5.7037, -5.4064], [-6.2223, 14.5183, -6.7673], [-8.9549, 5.2221, -2.2553], [-8.9577, 14.5183, -6.7675], [-6.2252, 5.2221, -2.2554], [-5.1328, -0.0724, 0.0017], [-10.0632, 6.5558, -4.4994], [-2.4574, 0.0128, -0.0189], [-5.1475, -0.0266, 4.4847], [-11.3219, 4.1233, -3.5186], [-3.8025, 2.4015, 0.8968], [-11.3975, 4.1777, -0.8589], [-3.7418, 2.3962, 3.5806], [-2.4127, 11.2233, 2.2405], [-12.7552, 8.485, -2.2383], [-5.1825, 11.2379, 2.2284], [-10.0131, 8.489, -2.2732], [-1.3213, 3.2189, -0.0048], [-6.2695, 9.8647, -4.4948], [-13.8589, 3.2188, -0.0048], [-8.9107, 9.8646, -4.4948], [-7.59, 7.4296, -3.5508], [-7.59, 12.2266, -8.1484], [-7.5901, 7.4462, -0.8299], [-7.5901, 12.2935, -5.4289], [-6.2261, 7.9269, -6.7479], [-8.96, 11.7856, -2.2989], [-8.9541, 7.9269, -6.7479], [-6.2202, 11.7856, -2.2987], [-12.706, 6.6201, 0.009], [-10.0543, 6.5759, 4.4909], [-10.0395, 6.5431, 0.0287], [-5.1321, 13.1755, -4.5003], [-3.781, 10.7396, -3.6435], [-11.3378, 9.0114, 0.9281], [-3.7508, 10.6972, -0.9731], [-11.3467, 9.03, 3.568], [-10.0019, 4.6587, 2.33], [-5.178, 1.9187, -2.1797], [-12.7552, 4.6445, 2.2263], [-2.4184, 1.917, -2.2804], [-12.7228, 0.0129, -0.0189], [-10.0327, -0.0265, 4.4846], [-10.0474, -0.0726, 0.0016], [-5.1169, 6.5558, -4.4993], [-3.8581, 4.1233, -3.5187], [-11.3776, 2.4014, 0.8967], [-3.7826, 4.1776, -0.859], [-11.4385, 2.3963, 3.5805], [-9.9976, 11.2379, 2.2286], [-5.167, 8.489, -2.2732], [-12.7675, 11.2233, 2.2405], [-2.4249, 8.485, -2.2382], [-7.5901, -3.5529, 6.7129], [-7.59, 3.5516, 2.2665], [-7.5901, 3.0095, 6.7046], [-3.7948, 6.8578, 2.2595], [-11.3797, 12.8636, -2.2576], [-7.5901, 16.7243, -6.7656], [-7.59, 3.0129, -2.2374], [-3.7852, 0.269, 2.2395], [-11.3903, 6.2924, -2.2454], [-7.5901, 10.1281, -6.7492], [-7.5901, 9.5748, -2.2183], [-11.3852, 6.8578, 2.2595], [-3.8004, 12.8636, -2.2576], [-11.3949, 0.269, 2.2394], [-3.7898, 6.2924, -2.2453]]}}, {"defect": "Al on Re's site", "stoichiometric": {"effective formation energy, eV": {"r²SCAN": 1.25, "PBEsol": 1.26, "RPBE": 1.17}, "log10 of its share of the sites at 400 °C": {"r²SCAN": -10.9, "PBEsol": -10.7, "RPBE": -9.7}}, "0.2 at.% more Al": {"effective formation energy, eV": {"r²SCAN": 0.0, "PBEsol": 0.0, "RPBE": -0.01}, "log10 of its share of the sites at 400 °C": {"r²SCAN": -2.7, "PBEsol": -2.7, "RPBE": -2.8}}, "0.2 at.% more Re": {"effective formation energy, eV": {"r²SCAN": 3.19, "PBEsol": 3.07, "RPBE": 3.0}, "log10 of its share of the sites at 400 °C": {"r²SCAN": -20.6, "PBEsol": -19.7, "RPBE": -19.2}}, "r²SCAN relaxation volume": 3.0, "in r²SCAN": {"parts": [{"part": "Al on Re's site", "neighbours": {"Al": "2 at 2.60, 2 at 2.66, 4 at 2.71, 2 at 2.80"}}]}, "structure": {"elements, in order": "Al97Re15", "positions": [[-8.9871, 9.9655, -0.0696], [-6.1929, -3.1806, 4.5685], [-6.1938, 9.9613, -0.0693], [-8.9867, -3.1847, 4.5681], [-7.5892, 7.5507, 5.2661], [-7.5893, 12.2372, 0.8934], [-7.591, -5.7185, 8.0145], [-7.5905, -0.9085, 3.6056], [-6.1763, 7.776, 2.2517], [-8.9562, -1.3303, 6.8297], [-9.0035, 7.7759, 2.2506], [-6.2247, -1.3299, 6.8317], [-8.9292, 3.2717, -0.0061], [-6.2507, 3.2697, 4.5053], [-6.2515, 3.2686, -0.0057], [-8.9288, 3.2668, 4.5047], [-7.5896, 0.8937, 5.4051], [-7.589, 5.6171, 0.8423], [-7.5902, 0.9057, 8.1204], [-7.5907, 5.6138, 3.6615], [-6.1923, 1.345, 2.2511], [-8.9477, 5.2357, 6.7234], [-8.9874, 1.345, 2.2472], [-6.2329, 5.2358, 6.7247], [-5.1161, 6.5347, -0.0018], [-10.0454, 13.1932, -4.5015], [-2.4551, 6.6194, 0.0022], [-5.1158, 6.5304, 4.5009], [-11.3764, 10.7513, -3.6379], [-3.85, 9.0161, 0.9295], [-11.4665, 10.7102, -0.9708], [-3.8509, 9.0165, 3.5688], [-2.419, 4.6367, 2.2511], [-12.7458, 1.9275, -2.2213], [-5.1558, 4.6263, 2.2499], [-10.0039, 1.9207, -2.2136], [-1.3307, 9.85, 0.0156], [-6.2594, 3.2773, -4.5151], [-13.8492, 9.8482, 0.0162], [-8.9209, 3.2758, -4.5159], [-7.5902, 14.0512, -3.6202], [-7.5895, 18.8671, -8.0997], [-7.5908, 0.8943, -0.9047], [-7.5904, 5.7212, -5.3984], [-6.2285, 14.5157, -6.7489], [-8.9479, 5.2355, -2.2265], [-8.9513, 14.5157, -6.75], [-6.2325, 5.2353, -2.2252], [-5.1467, -0.0518, 0.0027], [-10.0521, 6.5892, -4.4889], [-2.4621, 0.0147, -0.0105], [-5.147, -0.0538, 4.4963], [-11.3044, 4.1368, -3.5283], [-3.7867, 2.3991, 0.8979], [-11.3939, 4.1789, -0.8611], [-3.7875, 2.398, 3.603], [-2.391, 11.2353, 2.25], [-12.7665, 8.4936, -2.2848], [-5.1185, 11.2598, 2.2478], [-10.0246, 8.4999, -2.2774], [-1.3264, 3.2692, 0.0023], [-6.2637, 9.8417, -4.5013], [-13.8535, 3.2663, 0.0027], [-8.9166, 9.8394, -4.5019], [-7.5895, 7.4275, -3.516], [-7.5899, 12.2589, -8.1053], [-7.5913, 7.5484, -0.7694], [-7.5899, 12.2591, -5.3926], [-6.2264, 7.9279, -6.7489], [-8.9558, 11.8157, -2.332], [-8.9535, 7.928, -6.7496], [-6.2243, 11.8152, -2.3304], [-12.7247, 6.6209, 0.0024], [-10.0642, 6.5345, 4.5015], [-10.064, 6.5305, -0.0014], [-5.1351, 13.1921, -4.5017], [-3.8023, 10.7511, -3.638], [-11.3284, 9.016, 0.9299], [-3.7155, 10.7097, -0.9713], [-11.3306, 9.0163, 3.5692], [-10.0239, 4.6262, 2.2497], [-5.1768, 1.9208, -2.2156], [-12.7607, 4.6366, 2.2485], [-2.4345, 1.9274, -2.2208], [-12.7185, 0.0168, -0.0105], [-10.0333, -0.0512, 4.4964], [-10.0334, -0.0545, 0.0028], [-5.1279, 6.5877, -4.4892], [-3.8745, 4.1367, -3.5283], [-11.3922, 2.3976, 0.8953], [-3.7883, 4.1785, -0.8614], [-11.3933, 2.3992, 3.6007], [-10.0614, 11.2597, 2.2508], [-5.1561, 8.4999, -2.2781], [-12.7888, 11.2354, 2.2489], [-2.4138, 8.4938, -2.2834], [-7.5901, 9.9524, 2.2499], [-7.59, -3.5419, 6.7273], [-7.5898, 3.5226, 2.2495], [-7.5898, 3.0272, 6.7558], [-3.7799, 6.8444, 2.2496], [-11.3817, 12.8715, -2.2532], [-7.5899, 16.7252, -6.749], [-7.5907, 3.0271, -2.2566], [-3.7785, 0.2785, 2.2493], [-11.3892, 6.2985, -2.2464], [-7.5898, 10.1263, -6.7488], [-7.5906, 9.6034, -2.2278], [-11.3999, 6.8443, 2.2499], [-3.7989, 12.8715, -2.2532], [-11.4013, 0.2785, 2.2498], [-3.7914, 6.2985, -2.2465]]}}, {"defect": "Re on Al's site", "stoichiometric": {"effective formation energy, eV": {"r²SCAN": 1.94, "PBEsol": 1.81, "RPBE": 1.84}, "log10 of its share of the sites at 400 °C": {"r²SCAN": -12.4, "PBEsol": -11.7, "RPBE": -12.2}}, "0.2 at.% more Al": {"effective formation energy, eV": {"r²SCAN": 3.19, "PBEsol": 3.07, "RPBE": 3.01}, "log10 of its share of the sites at 400 °C": {"r²SCAN": -20.6, "PBEsol": -19.7, "RPBE": -19.2}}, "0.2 at.% more Re": {"effective formation energy, eV": {"r²SCAN": 0.0, "PBEsol": 0.0, "RPBE": 0.0}, "log10 of its share of the sites at 400 °C": {"r²SCAN": -2.7, "PBEsol": -2.7, "RPBE": -2.7}}, "r²SCAN relaxation volume": -2.6, "in r²SCAN": {"parts": [{"part": "Re on Al's site", "site's multiplicity and symmetry": "8, m..", "neighbours": {"Al": "1 at 2.46, 2 at 2.65, 1 at 2.68, 4 at 2.79, 2 at 2.95", "Re": "1 at 2.67"}}]}, "structure": {"elements, in order": "Al95Re17", "positions": [[-8.9221, 9.8702, 0.0066], [-6.2582, -3.3895, 4.5232], [-6.2583, 9.8694, 0.0066], [-8.922, -3.3908, 4.523], [-7.5899, 12.2685, 0.943], [-7.5901, -5.7369, 7.9929], [-7.5901, -0.9018, 3.6545], [-6.2436, 7.8938, 2.2663], [-8.9605, -1.3393, 6.7559], [-8.9366, 7.8942, 2.2643], [-6.2199, -1.3394, 6.7559], [-8.9195, 3.3144, -0.0025], [-6.2553, 3.1692, 4.4807], [-6.2606, 3.3138, -0.0026], [-8.9246, 3.169, 4.4807], [-7.59, 0.8571, 5.4553], [-7.5897, 5.7244, 0.9444], [-7.5903, 0.938, 8.1471], [-7.5901, 5.605, 3.6683], [-6.2173, 1.3455, 2.2272], [-8.9235, 5.313, 6.5545], [-8.9623, 1.3456, 2.227], [-6.2568, 5.3128, 6.5548], [-5.1315, 6.546, 0.0056], [-10.07, 13.1587, -4.5049], [-2.4705, 6.5786, 0.009], [-5.1661, 6.7211, 4.5218], [-11.4286, 10.7631, -3.6379], [-3.8064, 8.9775, 0.868], [-11.3972, 10.7169, -0.9522], [-3.7429, 9.0458, 3.5311], [-2.4274, 4.6667, 2.2414], [-12.8169, 1.8605, -2.2394], [-5.1709, 4.6487, 2.2935], [-10.0206, 1.9293, -2.23], [-1.3263, 9.9109, -0.0248], [-6.2617, 3.2963, -4.5006], [-13.8539, 9.9107, -0.0248], [-8.9183, 3.296, -4.5007], [-7.5899, 13.9966, -3.5692], [-7.5897, 18.8943, -8.0934], [-7.5902, 0.8685, -0.8847], [-7.59, 5.7021, -5.4104], [-6.2192, 14.5224, -6.7773], [-8.9635, 5.1995, -2.2527], [-8.9608, 14.5225, -6.7775], [-6.217, 5.1995, -2.2522], [-5.1228, -0.0307, 0.0069], [-10.0589, 6.5354, -4.4991], [-2.4628, -0.0127, -0.0269], [-5.1245, 0.068, 4.506], [-11.4212, 4.1205, -3.5598], [-3.8098, 2.4228, 0.9252], [-11.4059, 4.1528, -0.8948], [-3.7708, 2.4024, 3.6023], [-2.419, 11.2283, 2.2269], [-12.7569, 8.5021, -2.2262], [-5.1708, 11.224, 2.2681], [-10.0164, 8.4903, -2.2544], [-1.3253, 3.2719, 0.0246], [-6.2593, 9.8808, -4.4834], [-13.8547, 3.2713, 0.0246], [-8.9208, 9.8807, -4.4836], [-7.5901, 7.4485, -3.6053], [-7.5899, 12.2602, -8.1207], [-7.5905, 7.4101, -0.9289], [-7.59, 12.3173, -5.435], [-6.2172, 7.9477, -6.7214], [-8.96, 11.7737, -2.2462], [-8.9624, 7.9477, -6.7217], [-6.2204, 11.7737, -2.2459], [-12.7098, 6.5787, 0.009], [-10.0135, 6.7224, 4.5217], [-10.0488, 6.5451, 0.0053], [-5.1098, 13.1587, -4.505], [-3.7514, 10.7633, -3.6379], [-11.3736, 8.9774, 0.8678], [-3.7834, 10.7167, -0.9524], [-11.4373, 9.046, 3.531], [-10.0089, 4.6486, 2.2938], [-5.1598, 1.9295, -2.2304], [-12.7523, 4.6665, 2.241], [-2.3635, 1.8605, -2.2388], [-12.7172, -0.0119, -0.0267], [-10.0556, 0.0683, 4.5062], [-10.0573, -0.0314, 0.0069], [-5.1212, 6.535, -4.4991], [-3.759, 4.1204, -3.5596], [-11.3697, 2.4229, 0.9254], [-3.7748, 4.1529, -0.8947], [-11.4093, 2.4025, 3.6025], [-10.0091, 11.2239, 2.2685], [-5.1641, 8.4903, -2.2545], [-12.7608, 11.2285, 2.2267], [-2.4236, 8.5023, -2.226], [-7.5899, 10.1226, 2.2776], [-7.5903, -3.5023, 6.8112], [-7.5898, 3.5497, 2.2423], [-7.5901, 3.0393, 6.7392], [-3.8149, 6.8672, 2.2635], [-11.3537, 12.8656, -2.2544], [-7.5898, 16.7301, -6.7682], [-7.5903, 2.9965, -2.2524], [-3.7826, 0.2747, 2.2444], [-11.3922, 6.2858, -2.2496], [-7.5898, 10.1508, -6.7243], [-7.5902, 9.5708, -2.238], [-11.3649, 6.8672, 2.2634], [-3.8266, 12.8657, -2.2545], [-11.397, 0.2748, 2.2447], [-3.7883, 6.2859, -2.2495], [-7.5895, 7.4356, 5.3107]]}}, {"defect": "Re on Al's site", "stoichiometric": {"effective formation energy, eV": {"r²SCAN": 2.48, "PBEsol": 2.29, "RPBE": 2.32}, "log10 of its share of the sites at 400 °C": {"r²SCAN": -15.1, "PBEsol": -14.0, "RPBE": -14.5}}, "0.2 at.% more Al": {"effective formation energy, eV": {"r²SCAN": 3.73, "PBEsol": 3.55, "RPBE": 3.49}, "log10 of its share of the sites at 400 °C": {"r²SCAN": -23.3, "PBEsol": -22.0, "RPBE": -21.4}}, "0.2 at.% more Re": {"effective formation energy, eV": {"r²SCAN": 0.54, "PBEsol": 0.48, "RPBE": 0.48}, "log10 of its share of the sites at 400 °C": {"r²SCAN": -5.4, "PBEsol": -5.0, "RPBE": -4.9}}, "r²SCAN relaxation volume": -1.2, "in r²SCAN": {"parts": [{"part": "Re on Al's site", "site's multiplicity and symmetry": "8, 2..", "neighbours": {"Al": "2 at 2.62, 2 at 2.73, 1 at 2.75, 2 at 2.76, 2 at 2.85", "Re": "2 at 2.64"}}]}}, {"defect": "Re on Al's site", "stoichiometric": {"effective formation energy, eV": {"r²SCAN": 3.08, "PBEsol": 2.89, "RPBE": 2.89}, "log10 of its share of the sites at 400 °C": {"r²SCAN": -19.8, "PBEsol": -18.7, "RPBE": -19.0}}, "0.2 at.% more Al": {"effective formation energy, eV": {"r²SCAN": 4.33, "PBEsol": 4.16, "RPBE": 4.06}, "log10 of its share of the sites at 400 °C": {"r²SCAN": -28.0, "PBEsol": -26.7, "RPBE": -25.9}}, "0.2 at.% more Re": {"effective formation energy, eV": {"r²SCAN": 1.14, "PBEsol": 1.08, "RPBE": 1.05}, "log10 of its share of the sites at 400 °C": {"r²SCAN": -10.1, "PBEsol": -9.7, "RPBE": -9.4}}, "r²SCAN relaxation volume": -1.1, "in r²SCAN": {"parts": [{"part": "Re on Al's site", "site's multiplicity and symmetry": "8, ..m", "neighbours": {"Re": "1 at 2.58, 1 at 2.92", "Al": "4 at 2.69, 1 at 2.76, 2 at 2.87, 2 at 2.96, 1 at 3.14"}}]}}, {"defect": "Al interstitial", "stoichiometric": {"effective formation energy, eV": {"r²SCAN": 1.29, "PBEsol": 1.35, "RPBE": 1.39}, "log10 of its share of the sites at 400 °C": {"r²SCAN": -9.9, "PBEsol": -10.3, "RPBE": -10.5}}, "0.2 at.% more Al": {"effective formation energy, eV": {"r²SCAN": 1.11, "PBEsol": 1.17, "RPBE": 1.22}, "log10 of its share of the sites at 400 °C": {"r²SCAN": -8.7, "PBEsol": -9.1, "RPBE": -9.5}}, "0.2 at.% more Re": {"effective formation energy, eV": {"r²SCAN": 1.57, "PBEsol": 1.61, "RPBE": 1.65}, "log10 of its share of the sites at 400 °C": {"r²SCAN": -11.2, "PBEsol": -11.6, "RPBE": -11.9}}, "r²SCAN relaxation volume": 8.1, "in r²SCAN": {"parts": [{"part": "Al interstitial", "neighbours": {"Al": "1 at 2.46, 1 at 2.55, 2 at 2.63, 1 at 2.77, 1 at 2.89, 1 at 2.91", "Re": "1 at 2.53, 1 at 3.08"}}], "dumbbell": "Al and Al share Al's site, 2.62 Å apart along about ⟨1-12⟩.", "other atoms far off any site, with that distance": [["Al", 1.18], ["Al", 1.17]]}, "structure": {"elements, in order": "Al97Re16", "positions": [[-8.9111, 9.8504, -0.02], [-6.2642, -3.2631, 4.5033], [-6.2379, 9.8671, 0.0019], [-8.935, -3.3321, 4.4844], [-7.4771, 7.5066, 5.3922], [-7.5489, 12.2937, 0.9145], [-7.4754, -5.6309, 8.1181], [-7.6157, -0.8952, 3.6058], [-6.2128, 7.9575, 2.2437], [-8.9715, -1.3895, 6.7489], [-8.9503, 7.922, 2.1572], [-6.2264, -1.3302, 6.7481], [-8.9219, 3.266, 0.0014], [-6.2742, 3.3254, 4.5213], [-6.264, 3.208, 0.0166], [-8.9628, 3.3062, 4.4723], [-7.5327, 0.9152, 5.37], [-7.5883, 5.69, 0.8937], [-7.5311, 0.9158, 8.1297], [-7.624, 5.7312, 3.5916], [-6.2444, 1.3555, 2.366], [-8.7668, 5.5004, 6.7669], [-8.9823, 1.3811, 2.2753], [-6.1455, 5.1735, 6.7477], [-5.1371, 6.5532, -0.0068], [-10.0606, 13.1724, -4.51], [-2.4674, 6.4904, 0.018], [-5.1149, 6.581, 4.4849], [-11.3685, 10.7594, -3.6105], [-3.8093, 8.915, 0.7008], [-11.3678, 10.7574, -0.8904], [-3.8035, 9.0071, 3.5341], [-2.4231, 4.6653, 2.31], [-12.7225, 1.9593, -2.2471], [-5.18, 4.6704, 2.2763], [-10.041, 1.9475, -2.2495], [-1.3744, 9.8798, 0.0269], [-6.2635, 3.2073, -4.5143], [-13.8638, 9.8992, -0.0208], [-8.9217, 3.2703, -4.499], [-7.6725, 14.0169, -3.5688], [-7.6277, 18.8717, -8.0952], [-7.6709, 0.869, -0.9314], [-7.5871, 5.6918, -5.3952], [-6.2443, 14.5015, -6.8649], [-8.9636, 5.2277, -2.2483], [-8.982, 14.5273, -6.7721], [-6.2377, 5.1781, -2.2499], [-5.2137, 0.4117, -0.052], [-10.0498, 6.5459, -4.4996], [-2.383, 0.3947, -0.0379], [-5.1285, -0.0471, 4.4966], [-11.3818, 4.1622, -3.602], [-3.7942, 2.5145, 1.0607], [-11.3805, 4.1638, -0.8949], [-3.8092, 2.3054, 3.7091], [-2.4016, 11.1874, 2.3625], [-12.7658, 8.5323, -2.2493], [-3.8625, 11.4079, 0.0458], [-10.0072, 8.5056, -2.2506], [-1.3465, 3.2419, 0.0158], [-6.2381, 9.8644, -4.5021], [-13.8549, 3.3165, -0.0048], [-8.9109, 9.8519, -4.4789], [-7.5875, 7.4533, -3.5892], [-7.6163, 12.2526, -8.1019], [-7.5866, 7.4549, -0.9084], [-7.5463, 12.2921, -5.4108], [-6.2134, 7.9571, -6.7472], [-8.9412, 11.779, -2.2497], [-8.9501, 7.9215, -6.6567], [-6.1165, 11.7413, -2.252], [-12.7187, 6.5251, 0.003], [-9.97, 6.9651, 4.5397], [-10.0502, 6.5491, 0.0005], [-5.2139, 13.5644, -4.4457], [-3.869, 11.4139, -4.554], [-11.4001, 8.8797, 0.7924], [-3.0963, 10.3993, -2.2609], [-11.3815, 9.0871, 3.4404], [-9.9916, 4.6145, 2.1342], [-5.1694, 1.9817, -2.2477], [-12.807, 4.6054, 2.1363], [-2.4065, 1.9866, -2.2493], [-12.7051, 0.0024, 0.0158], [-10.0577, -0.0806, 4.4836], [-10.0608, 0.0281, 0.0117], [-5.1374, 6.5558, -4.491], [-3.8082, 4.1088, -3.5988], [-11.395, 2.4325, 0.9639], [-3.8082, 4.1072, -0.9009], [-11.3996, 2.3445, 3.7982], [-10.013, 11.2387, 2.1915], [-5.094, 8.4871, -2.2493], [-12.7701, 11.2431, 2.2258], [-2.2387, 8.0943, -2.2448], [-5.2162, 11.1787, 2.3591], [-7.557, -3.5245, 6.749], [-7.5798, 3.5715, 2.2601], [-7.7026, 3.0653, 6.7494], [-3.8027, 6.8539, 2.2325], [-11.3809, 12.884, -2.2489], [-7.5795, 16.7168, -6.7577], [-7.6276, 3.0238, -2.2486], [-3.8093, 0.2285, 2.1776], [-11.3903, 6.3068, -2.2495], [-7.6191, 10.1373, -6.7369], [-7.5521, 9.5886, -2.2497], [-11.3997, 6.8012, 2.3231], [-3.7479, 12.8486, -2.2501], [-11.3935, 0.2811, 2.2681], [-3.8318, 6.2052, -2.2486], [-7.6186, 10.1373, 2.2377]]}}, {"defect": "Re interstitial", "stoichiometric": {"effective formation energy, eV": {"r²SCAN": 2.79, "PBEsol": 2.75, "RPBE": 2.8}, "log10 of its share of the sites at 400 °C": {"r²SCAN": -17.8, "PBEsol": -17.8, "RPBE": -18.4}}, "0.2 at.% more Al": {"effective formation energy, eV": {"r²SCAN": 3.86, "PBEsol": 3.83, "RPBE": 3.81}, "log10 of its share of the sites at 400 °C": {"r²SCAN": -24.8, "PBEsol": -24.6, "RPBE": -24.4}}, "0.2 at.% more Re": {"effective formation energy, eV": {"r²SCAN": 1.13, "PBEsol": 1.2, "RPBE": 1.23}, "log10 of its share of the sites at 400 °C": {"r²SCAN": -9.5, "PBEsol": -10.1, "RPBE": -10.3}}, "r²SCAN relaxation volume": 10.4, "in r²SCAN": {"parts": [{"part": "Re interstitial", "neighbours": {"Al": "1 at 2.39, 1 at 2.48, 1 at 2.54, 2 at 2.57, 1 at 2.60, 1 at 2.62, 1 at 2.67, 1 at 2.99", "Re": "1 at 3.06"}}], "dumbbell": "Re and Al share Al's site, 2.48 Å apart along about ⟨-112⟩.", "other atoms far off any site, with that distance": [["Al", 1.37], ["Al", 1.09]]}, "structure": {"elements, in order": "Al96Re17", "positions": [[-6.2626, -3.2139, 4.4983], [-6.1866, 9.9072, -0.0588], [-8.914, -3.2615, 4.495], [-7.578, 7.5459, 5.2579], [-7.5475, 12.2846, 0.9325], [-7.5959, -5.7523, 8.0184], [-7.6063, -0.8602, 3.5862], [-6.1999, 7.9269, 2.3167], [-8.9857, -1.3378, 6.7969], [-9.0434, 7.9188, 2.352], [-6.2018, -1.3685, 6.8063], [-8.9312, 3.2802, 0.0218], [-6.2406, 3.1435, 4.5044], [-6.2717, 3.1835, 0.0255], [-8.9383, 3.0728, 4.4935], [-7.553, 0.7969, 5.5099], [-7.6026, 5.6022, 1.0311], [-7.5779, 0.9549, 8.2032], [-7.628, 5.4415, 3.9106], [-6.2173, 1.3347, 2.275], [-8.9344, 5.2387, 6.6662], [-8.9693, 1.3333, 2.2193], [-6.24, 5.2247, 6.6888], [-5.2343, 6.8274, 0.0449], [-10.0526, 13.1103, -4.5103], [-2.5281, 6.5889, -0.0108], [-5.1242, 6.5469, 4.4773], [-11.4637, 10.7241, -3.5907], [-3.7373, 9.0778, 0.9688], [-11.3935, 10.7042, -0.9566], [-3.7974, 8.9791, 3.6269], [-2.4398, 4.6555, 2.1406], [-12.7651, 1.9281, -2.2776], [-5.1745, 4.6455, 2.29], [-10.0389, 1.9142, -2.2507], [-1.3254, 9.9657, -0.0091], [-6.2697, 3.1701, -4.5426], [-13.8461, 9.9287, -0.0158], [-8.9299, 3.2512, -4.4964], [-7.6075, 13.9708, -3.5788], [-7.5915, 18.9058, -8.016], [-7.6091, 0.84, -0.9129], [-7.5901, 5.6084, -5.2039], [-6.2328, 14.522, -6.8304], [-8.8785, 5.2312, -2.242], [-8.9704, 14.5394, -6.796], [-6.0455, 4.8432, -2.4294], [-5.111, 0.0302, -0.0009], [-10.0248, 6.5728, -4.4855], [-2.4564, -0.0424, -0.0053], [-5.1033, 0.0083, 4.5337], [-11.37, 4.1683, -3.5787], [-3.8014, 2.392, 0.8857], [-11.3616, 4.1733, -0.8835], [-3.7526, 2.4382, 3.5627], [-2.4138, 11.2434, 2.3117], [-12.659, 8.5176, -2.2265], [-5.1697, 11.2166, 2.263], [-9.6549, 8.2285, -2.0347], [-1.3422, 3.2246, -0.0044], [-6.2144, 10.3197, -4.4996], [-13.8448, 3.2051, -0.0051], [-8.9985, 10.2197, -4.4596], [-7.5801, 8.0785, -4.4744], [-7.6036, 12.1289, -8.26], [-6.8674, 7.1641, -2.0395], [-7.6215, 12.4023, -5.5898], [-6.1969, 7.8992, -6.847], [-8.9569, 11.8135, -2.2328], [-8.9969, 7.8959, -6.8206], [-6.1929, 11.8305, -2.1841], [-12.6776, 6.5682, -0.0137], [-10.0753, 6.6585, 4.5005], [-9.9936, 6.5824, 0.0833], [-5.1727, 13.1388, -4.5036], [-3.6564, 10.8676, -3.7342], [-11.3752, 8.997, 0.9155], [-3.7633, 10.7167, -0.998], [-11.427, 8.9896, 3.5873], [-10.0313, 4.6308, 2.3707], [-5.1723, 1.923, -2.2802], [-12.7595, 4.634, 2.1409], [-2.4295, 1.9541, -2.2374], [-12.7217, -0.0226, -0.0224], [-10.0648, 0.0718, 4.5264], [-10.0659, -0.0626, -0.0041], [-5.165, 6.5683, -4.5374], [-3.7148, 4.198, -3.6137], [-11.3781, 2.394, 0.8973], [-3.8101, 4.2292, -0.8447], [-11.4715, 2.3954, 3.6047], [-10.0211, 11.2146, 2.2869], [-4.9738, 8.7759, -2.5818], [-12.7745, 11.2347, 2.2717], [-2.3663, 8.4624, -2.187], [-8.9357, 10.0772, -0.0638], [-7.6022, 10.1343, 2.2268], [-7.5954, -3.559, 6.745], [-7.5975, 3.5149, 2.2813], [-7.5866, 3.0039, 6.7498], [-3.7797, 6.87, 2.2502], [-11.4081, 12.8773, -2.262], [-7.5918, 16.7213, -6.7589], [-7.6295, 2.9588, -2.2278], [-3.8075, 0.2713, 2.2565], [-11.3379, 6.2917, -2.234], [-7.6032, 10.0984, -6.7049], [-7.5204, 9.6202, -2.3297], [-11.4447, 6.8474, 2.2635], [-3.7711, 12.9063, -2.249], [-11.3745, 0.2609, 2.2363], [-3.9188, 6.3544, -2.2407], [-7.7028, 7.8429, 0.1972]]}}, {"defect": "Re interstitial", "stoichiometric": {"effective formation energy, eV": {"r²SCAN": 2.83, "PBEsol": 2.73, "RPBE": 2.79}, "log10 of its share of the sites at 400 °C": {"r²SCAN": -18.4, "PBEsol": -17.9, "RPBE": -18.6}}, "0.2 at.% more Al": {"effective formation energy, eV": {"r²SCAN": 3.9, "PBEsol": 3.82, "RPBE": 3.79}, "log10 of its share of the sites at 400 °C": {"r²SCAN": -25.4, "PBEsol": -24.8, "RPBE": -24.6}}, "0.2 at.% more Re": {"effective formation energy, eV": {"r²SCAN": 1.17, "PBEsol": 1.18, "RPBE": 1.22}, "log10 of its share of the sites at 400 °C": {"r²SCAN": -10.1, "PBEsol": -10.2, "RPBE": -10.5}}, "r²SCAN relaxation volume": 9.6, "in r²SCAN": {"parts": [{"part": "Re interstitial", "neighbours": {"Al": "1 at 2.48, 3 at 2.49, 2 at 2.59, 2 at 2.62, 1 at 2.99", "Re": "1 at 2.97"}}], "dumbbell": "Re and Al share Al's site, 2.48 Å apart.", "other atoms far off any site, with that distance": [["Al", 1.03], ["Al", 0.98], ["Al", 0.77], ["Al", 0.68]]}}], "run_times": ["r²SCAN relaxation of the crystal, and its stresses in each functional, in our DFT code (14 atoms): 154 s on 16 vCPUs (Intel Xeon).", "r²SCAN relaxation in our DFT code (112 atoms): 28 s on 16 vCPUs (Intel Xeon).", "r²SCAN single point, with a search for lower electronic states, in our DFT code, 10 runs (111 to 113 atoms): 17 to 26 s each on one H100.", "PBEsol single point, with a search for lower electronic states, in our DFT code, 11 runs (111 to 113 atoms): 12 to 16 s each on one H100.", "RPBE single point, with a search for lower electronic states, in our DFT code, 11 runs (111 to 113 atoms): 12 to 43 s each on one H100.", "r²SCAN vibrations in our DFT code, 2 runs (112 atoms): 17 s each on one H100.", "search for forms on a learned potential, 6 runs (111 to 113 atoms): 45 to 259 s each on 16 vCPUs (AMD EPYC).", "r²SCAN single points on proposed structures in our DFT code, 7 runs (111 to 113 atoms): 9 to 14 s each on one H100.", "r²SCAN relaxation in our DFT code, 16 runs (111 to 113 atoms): 8 to 12 s each on one H100.", "r²SCAN vibrations, for some of the atoms, in our DFT code, 20 runs (111 to 113 atoms): 53 to 66 s each on one H100.", "r²SCAN vibrations, for some of the atoms, in our DFT code, 11 runs (111 to 113 atoms): 1,200 to 7,679 s each on 16 vCPUs (AMD EPYC, Intel Xeon).", "r²SCAN single point, with a search for lower electronic states, in our DFT code (113 atoms): 161 s on 16 vCPUs (AMD EPYC)."]}